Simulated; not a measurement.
{"reaction": "Ru(cod)(CO)2 + SiH2Cl2 → RuH(SiHCl2)(cod)(CO)2", "what": "Oxidative addition in the gas: the metal inserts into the Si–H bond of SiH2Cl2.", "abbreviations": {"cod": "1,5-cyclooctadiene, C8H12"}, "about": "One reaction of two uncharged molecules in the gas. The first is a precursor for atomic layer or chemical vapour deposition, a fragment of one or the product of its earlier exchanges, and the other a co-reactant, etchant, by-product or radical that it may meet. Such reactions run where doses overlap, and are only analogues of those on a surface. The reaction was listed by rule, so the same pair may react faster in another way, and its molecules may never have been made. Each is taken as a monomer, though some, such as BH3 and many of Al's, dimerise. Formulas show which atoms are joined, and no multiple bonds.", "method": {"program": "PySCF 2.15.1, in Gaussian basis sets with density fitting. Elements beyond Kr have scalar-relativistic core potentials, and lighter ones no relativity.", "search": "The learned potential OrbMol-v2 searched each molecule's shapes, conformers and spins. It sought the path from random guesses with the bonds half made, and by drawing the free molecules together, and followed each saddle down on both sides. Isomers of one complex are taken to interconvert freely.", "structures": "The lowest few forms of each molecule and the lowest path's saddles were relaxed in ωB97X-D3(BJ), in def2-TZVP with def2-SVP on C and H. So were that path's intermediates, and the reactants' complex and the deepest one where the potential binds them by over 34 kJ/mol, in one whole spin. That functional also gave the harmonic vibrations (by finite differences), the dipoles, the Mayer bond orders and the Hirshfeld charges, whose free atoms are spherical, spin-restricted Hartree–Fock ones.", "energies": "Single points on those structures in def2-TZVPD, with no counterpoise correction. ωB97M-V is the main method, and each molecule has the spin that is lowest in it. Open shells are unrestricted, and so is a singlet saddle, pair's complex or molecule with a partly filled d shell, where ωB97X-D3(BJ) finds that lower. Those states were tested for stability only in that functional, from which the others start. The d⁰ molecules of Cr, Ru and Os were tested too, unless a doubt says otherwise, but are taken as open shells only where all four functionals prefer that by 8 kJ/mol or more, since exact exchange favours it. Other singlet molecules are restricted and untested. r²SCAN has no exact exchange, and usually puts barriers too low. Spin–orbit coupling is left out, but for the levels of free O, OH and halogen atoms, which are from separate first-order PBE0 runs in our DFT code.", "thermal_terms": "Ideal gases at 1 bar, of rigid rotors with unscaled harmonic vibrations, each in one conformer. The entropy of modes under about 100 cm⁻¹ is damped by Grimme's formula. All the methods share these terms.", "rates": "Transition-state theory from the free reactants over each saddle, with Eckart's tunnelling. That is in series with their meeting, as hard spheres 5 Å across, and with the products' parting, by detailed balance with such a meeting (or for a single product, with its falling apart at kT/h). They're forward rates, in the limit of high pressure, with any complex in a steady state. An error of 10 kJ/mol changes one eightfold at 300 °C. The shared entropies' error can be tenfold too, and isn't in the spread."}, "known_errors": ["Against measurements on small molecules, ωB97M-V missed three of our five marks. Its reaction enthalpies are off by 7 kJ/mol on average (8%) in 27 cases with no transition metal, which passed, and by 20 (24%) in 14 with one, which missed. Its 16 rates of abstraction are off threefold on average, which passed. Its 12 other rates are off twentyfold, and their changes between like cases by 106%, which missed. The worst are its only two of transition metals: Ti(NMe2)4 with NH3 is ten million times too slow, for no known reason, and Fe(CO)4 with H2, which changes spin, 20,000 times too fast. Its 20 activation energies are off by 7 kJ/mol (42%), which missed. In that order CCSD(T), which lacks that Ti case, is off by 6%, 16%, elevenfold, eightfold and 21%. Four more cases have no calculated rate. Nearly all the rates are of silanes and germanes, and none is of Mo, W, Ru, Rh or Ir, nor of an exchange between centres, a silylation, an addition to an oxo or a transfer of O.", "In 47 random cases with a rate, most of them small, a separate search from other random starts gave one over ten times higher in 1 (2%), by 300,000 times, and over ten times lower in 2.", "DFT refines only the potential's lowest saddle for a stage, unless that fails. "], "molecules": {"Ru(cod)(CO)2": {"spin": "singlet", "charges_e": ["Ru +0.24"], "dipole_D": 3.51, "symmetry_number": 1}, "SiH2Cl2": {"spin": "singlet", "reacting_bonds": ["Si–H 1.47 Å, order 0.94"], "charges_e": ["Si +0.35"], "dipole_D": 1.23, "symmetry_number": 2}, "RuH(SiHCl2)(cod)(CO)2": {"spin": "singlet", "reacting_bonds": ["Ru–Si 2.34 Å, order 0.88", "Ru–H 1.62 Å, order 0.75"], "charges_e": ["Ru +0.22"], "dipole_D": 7.23, "symmetry_number": 1}}, "the_parted_bond_in_the_product": "Si–H 2.51 Å, order 0.06", "reaction_enthalpy_at_298_K_kJ_mol": {"ωB97M-V": -170.9, "PW6B95-D3(BJ)": -145.1, "PBE0-D3(BJ)": -155.4, "r²SCAN-D4": -141.3, "range": "29.6 kJ/mol, 19% of their mean size", "signs": "agree"}, "of_which_zero_point_kJ_mol": 8.0, "reaction_entropy_at_298_K_J_mol_K": -189.0, "ωB97M-V_reaction_free_energy_at_1_bar_kJ_mol": {"100 °C": -99.7, "200 °C": -80.1, "300 °C": -60.6, "400 °C": -41.1}, "paths": [{"whole_spin": "singlet", "tries": 176, "path": "The lowest that one search found. A lower one may exist.", "another_search": "Those tries were in two searches, and the other's path is 0.3 powers of ten slower at 300 °C in ωB97M-V.", "stages": [{"imaginary_mode_cm-1": "97i", "enthalpy_over_the_free_reactants_at_298_K_kJ_mol": {"ωB97M-V": -22.9, "PW6B95-D3(BJ)": -23.5, "PBE0-D3(BJ)": -22.1, "r²SCAN-D4": -20.2, "range": "3.3 kJ/mol, 15% of their mean size", "signs": "agree"}, "of_which_zero_point_kJ_mol": 2.6, "entropy_at_298_K_J_mol_K": -180.5, "parting": ["Si–H 1.47 Å, order 0.89"], "forming": ["Ru–Si 3.28 Å, order 0.07", "Ru–H 2.65 Å, order 0.05"], "charge_on_the_first_reactants_atoms_e": 0.0, "structure_Å": "Ru 0.00 0.00 0.00; C -2.10 0.76 -0.59; H -1.81 1.63 -1.19; C -2.06 0.90 0.78; H -1.76 1.87 1.18; C -2.69 -0.07 1.75; H -3.57 -0.53 1.29; H -3.06 0.49 2.62; C -1.71 -1.15 2.23; H -2.27 -2.02 2.63; H -1.11 -0.75 3.06; C -0.74 -1.62 1.16; H 0.07 -2.22 1.59; C -1.06 -1.89 -0.21; H -0.44 -2.66 -0.68; C -2.47 -1.77 -0.79; H -2.58 -2.50 -1.61; H -3.22 -2.07 -0.04; C -2.78 -0.37 -1.34; H -3.87 -0.18 -1.36; H -2.45 -0.31 -2.39; C 0.74 1.55 0.83; O 1.16 2.43 1.45; C 1.66 -0.84 0.10; O 2.66 -1.40 0.21; Cl 0.71 1.87 -2.62; Si 1.01 -0.10 -3.11; H -0.06 -0.89 -2.50; H 2.37 -0.49 -2.71; Cl 0.87 -0.28 -5.14"}], "lowest_complexes_found": [{"what": "the reactants' complex", "enthalpy_over_the_free_reactants_at_298_K_kJ_mol": {"ωB97M-V": -38.7, "PW6B95-D3(BJ)": -29.5, "PBE0-D3(BJ)": -31.6, "r²SCAN-D4": -25.4, "range": "13.3 kJ/mol, 42% of their mean size", "signs": "agree"}, "entropy_at_298_K_J_mol_K": -179.2, "parting": ["Si–H 1.47 Å, order 0.95"], "forming": ["Ru–Si 3.46 Å, order 0.04", "Ru–H 3.48 Å, order 0.00"], "other_bonds_between_the_two": ["Ru–Cl 2.61 Å, order 0.30"], "charge_on_the_first_reactants_atoms_e": -0.12}]}], "rates": {"°C": [100, 200, 300, 400], "log10_rate_constant_cm3_per_molecule_and_s": {"ωB97M-V": [-12.8, -13.4, -13.8, -14.1], "PW6B95-D3(BJ)": [-12.7, -13.4, -13.8, -14.1], "PBE0-D3(BJ)": [-12.9, -13.5, -13.9, -14.2], "r²SCAN-D4": [-13.2, -13.7, -14.1, -14.3], "range": [0.5, 0.3, 0.3, 0.2]}, "ωB97M-V_log10_chance_per_collision": [-3.2, -3.9, -4.4, -4.7], "ωB97M-V_limited_at_300_°C_by": "a saddle", "ωB97M-V_tunnelling_factor_at_the_highest_saddle": [1.0, 1.0, 1.0, 1.0]}, "doubts": ["A single product has to lose its energy in collisions, so at a reactor's low pressure the rate can be far lower, or the product may fall apart in another way.", "Some of these results are doubtful; see the notes after them."], "notes_on_the_results": {"doubts": ["Its highest saddle lies below the free reactants in electronic energy, where transition-state theory overstates the rate. No barrier was sought on the way into the complex before it."]}, "run_times": ["search over shapes, conformers and spins, with the learned potential OrbMol-v2, 2 runs (25 to 30 atoms): 94 to 224 s each on 16 vCPUs (AMD EPYC, Intel Xeon).", "ωB97X-D3(BJ) relaxations and vibrations, and single points in four functionals, in PySCF (25 atoms): 3,634 s on 16 vCPUs (AMD EPYC).", "search over shapes, conformers and spins, with the learned potential OrbMol-v2 (5 atoms): 13 s on 4 vCPUs (Intel Xeon).", "ωB97X-D3(BJ) relaxations and vibrations, and single points in four functionals, in PySCF (5 atoms): 66 s on 4 vCPUs (AMD EPYC).", "ωB97X-D3(BJ) relaxations and vibrations, and single points in four functionals, in PySCF (30 atoms): 8,339 s on 32 vCPUs (AMD EPYC).", "search for a reaction's path, with the learned potential OrbMol-v2, 2 runs (30 atoms): 1,521 to 1,798 s each on 16 vCPUs (AMD EPYC, Intel Xeon).", "ωB97X-D3(BJ) single points along a path, and a saddle search from its top, in PySCF (30 atoms): 11,662 s on 32 vCPUs (AMD EPYC).", "ωB97X-D3(BJ) relaxation of a complex, its vibrations, and single points in four functionals, in PySCF (30 atoms): 5,367 s on 32 vCPUs (AMD EPYC).", "ωB97X-D3(BJ) saddle search and vibrations, and single points in four functionals, in PySCF (30 atoms): 4,242 s on 32 vCPUs (Intel Xeon)."]}